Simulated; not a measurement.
{"material": "Pm-3m PrCd(110) on Ia-3 Y₂O₃(110)", "family": "metals on semiconductors and insulators", "design": {"substrate": "Y2O3", "film": "PrCd", "fit": 1}, "method": "One abrupt interface between two stoichiometric slabs in vacuum, at 0 K, with the film strained to the substrate. Indices are on the axes of each space group's standard setting. Each crystal was relaxed beforehand in r²SCAN+rVV10 in VASP. The learned potential PET-MAD ranked its faces and endings, and with D3 chose the arrangement, and but for magnetic metals and some other magnets set the film's thinning and inner displacements and each slab's far face, which DFT holds as they are. r²SCAN+rVV10 in our DFT code (PAW, 480 eV, dipole correction) relaxed up to 6 Å on each side of the interface, and the same atoms of each slab alone, for up to three pairs of endings. The values are those of the pair with the highest work of separation less the cost of its two cuts, which is the potential's less what the bare slabs gain in DFT. Band edges are those of the unstrained bulk crystals in HSE06, plus any spin–orbit shift from r²SCAN in VASP, lined up by the atoms' potentials in each slab's middle, and followed to the interface along any field there.", "check_against_measurements": {"summary": "The barriers were compared with published measurements on 249 pairs, whatever face was measured and with a pair's two barriers related by its measured gap, and were 0.45 eV off for electrons and 0.53 for holes (root mean square), with the largest misses on wide gaps. Their differences between two substrates under one metal beat predicting none, though for electrons only narrowly without the gaps of over 5 eV, but those between two metals on one substrate didn't: they were 0.44 eV off against 0.38, though 70% of those measured at 0.2 eV or more had the right sign. The works were compared with those of 62 pairs, mostly from liquid drops on ceramics or glass and then raised by 28% (the median by which the solid metals' calculated surface energies exceed their liquids' measured surface tensions), and were 0.76 J/m² too high on average, most of all on nitrides, SiC and diamond, and their differences were worse than predicting none (1.04 against 0.54 J/m²). The dipole is unchecked. Where two metals' barriers were calculated to differ by 0.65 eV or more, the measured difference was typically a third of that, so a ranking of metals is the calculation's, and may not hold in real contacts. The 25 electron barriers that were calculated at 0.6 eV or less, with 1.5 eV or more for holes, were 0.5 eV too low on average. About a fifth of the library was added after this comparison: most of its magnets, ordered alloys and semimetals, every crystal of over 24 atoms, and those with Pr, Nd or a noble gas. Eleven electron barriers with those metals, seven of them Cr's, were then 0.77 eV off, or 0.43 without Cr on BN, which was 2.2 eV too low. Three more were stopped unfinished.", "properties": {"electron barrier": {"bar": "missed, with an error in a change of substrate of 0.63 eV, against a bar of 0.40 and 1.31 for predicting no change", "least_change_taken_as_resolved": "0.65 eV"}, "hole barrier": {"bar": "missed, with an error in a change of substrate of 0.80 eV, against a bar of 0.40 and 1.71 for predicting no change", "least_change_taken_as_resolved": "0.8 eV"}}, "failed": {"a barrier's change between two metals on one substrate": "an error of 0.44 eV, against a bar of 0.40 and 0.38 for predicting no change", "work of separation": "an error in a change of 1.04 J/m², against a bar of 0.45 and 0.54 for predicting no change"}}, "known_limit": "Against measurements of liquid metals on crystals with a gap, this method's works of separation did worse than predicting no change. They are those of ideal, clean faces, and can be many times the measured ones, above all on diamond, SiC and nitrides.", "warnings": ["The 4f electrons of Pr are held in the core, as for a trivalent atom, by pslibrary's PAW files with an added f projector that was set by agreement with VASP.", "Only those faces of Y₂O₃ that have small cells were tried, so it may have one of lower energy.", "Nothing tests how far the two crystals would react in time, or whether this interface could be grown. Other faces, endings or oxygen contents can give very different values."], "caution": "Some of these results are doubtful; see the notes after them.", "substrate": {"formula": "Y2O3", "space_group": "Ia-3", "lattice_lengths_A": [10.585, 10.585, 10.585], "face": "(110)", "cells_in_the_ending": 1, "outer_planes_before_relaxing": "Y₃O₃, YO₃ at 0.4 Å, YO₃ at 1.9 Å, Y₃O₂ at 2.2 Å", "on_the_relaxed_bare_face": "each element's outermost atom lies at a depth of 0.0 Å for O and 0.1 Å for Y", "hse06_gap_eV": 5.68, "r2scan_rvv10_gap_without_spin_orbit_coupling_eV": 4.61, "spin_orbit_coupling_included": true, "bare_ionisation_energy_eV": 5.92, "bare_electron_affinity_eV": 0.25}, "film": {"formula": "PrCd", "space_group": "Pm-3m", "lattice_lengths_A": [3.85, 3.85, 3.85], "face": "(110)", "cells_in_the_ending": 1, "outer_planes_before_relaxing": "PrCd, PrCd at 2.7 Å", "on_the_relaxed_bare_face": "each element's outermost atom lies at a depth of 0.0 Å for Pr and 0.4 Å for Cd", "note": "The lattice lengths are the unstrained crystal's, and the bare levels the strained film's.", "bare_work_function_eV": 3.23}, "fit": "4 cells of PrCd(110) on 1 of Y₂O₃(110), with [1-1-2] along [1-1-1], in 79.2 Å² and 140 atoms; the film is strained by −2.8% and −2.8% in the plane and +3.1% along its normal", "values": {"electron_barrier_eV": 1.12, "hole_barrier_eV": 4.56, "work_of_separation_J_per_m2": 1.93, "shortest_distance_across_A": 2.35, "interface_dipole_eV": 1.87}, "standard_errors": {"work_of_separation_J_per_m2": 0.02, "electron_barrier_eV": 0.07, "hole_barrier_eV": 0.07, "interface_dipole_eV": 0.02, "shortest_distance_across_A": 0.02}, "definitions": {"electron_barrier_eV": "The substrate's conduction edge less the Fermi level.", "hole_barrier_eV": "The Fermi level less the substrate's valence edge.", "work_of_separation_J_per_m2": "The energy to part the interface into two relaxed slabs, with the film still strained.", "shortest_distance_across_A": "The shortest distance between an atom of the substrate and one of the film.", "interface_dipole_eV": "How far joining raises the film's levels against the substrate's, from where a common vacuum level puts them.", "standard_errors": "Rough allowances for tied endings, a field in a slab, charge in r²SCAN's bands or a semimetal's gap on the k-mesh. They aren't statistical, and leave out the method's own error."}, "search": ["the learned potential PET-MAD, with D3's dispersion, relaxed 32 placings of 2 pairs of endings, and has a work of separation of 2.18 J/m² for this one", "Y₂O₃ ends, before relaxing and in one cell of its face, in Y₃O₃, YO₃ at 0.4 Å, YO₃ at 1.9 Å, Y₃O₂ at 2.2 Å", "PrCd ends, before relaxing and in one cell of its face, in PrCd, PrCd at 2.7 Å", "the potential has no spin, and was given La in place of Pr"], "other_endings": ["in the same DFT with Y₂O₃ ending in YO₃, Y₃O₂ at 0.4 Å, O at 0.6 Å, Y₃O₃ at 2.1 Å, which ranks 0.03 J/m² behind: electron barrier 0.99 eV, hole barrier 4.69 eV, dipole +1.84 eV and work of separation 1.90 J/m², with a bare ionisation energy of 6.09 eV for Y₂O₃ and Pr–O nearest across (its joined cell's furthest atom, of Pr, moved 0.88 Å; less sure, for a field in a slab and a slab that may have changed form)", "another pair of endings ties with the first, in this ranking or in the potential's alone, so its values could have come first"], "bonding": "shortest distance across 2.35 Å (Pr–O, the film's atom first); contacts within 1.17 times their covalent radii and 0.7 Å of both atoms' shortest: Pr–O 7.6 per nm² at 2.35–2.49 Å, Cd–Y 5.0 per nm² at 3.09–3.29 Å", "structure": {"cell_A": [[9.167, 0.0, 0.0], [-3.056, 8.643, 0.0], [0.0, 0.0, 44.8]], "symbols": "O Y O O Y Y O O Y O Y O O O Y Y O O O Y O Y O O Y Y O O Y O Y O O O Y Y O O O Y O Y O O Y Y O O Y O Y O O O Y Y O O O Y O Y O O Y Y O O Y O Y O O O Y Y O O O Y O Y O O Y Y O O Y O Y O O O Y Y O O O Y Pr Cd Pr Cd Pr Cd Pr Cd Pr Cd Pr Cd Pr Cd Pr Cd Pr Cd Pr Cd Pr Cd Pr Cd Pr Cd Pr Cd Pr Cd Pr Cd Pr Cd Pr Cd Pr Cd Pr Cd", "substrate_atoms": 100, "positions_from_the_learned_potential_A": [[0.86, 4.26, 6.73], [4.31, 0.22, 6.92], [3.83, 2.34, 6.8], [6.65, 5.92, 6.95], [1.54, 2.23, 7.1], [4.61, 6.53, 7.13], [2.45, 6.98, 6.99], [-0.66, 1.96, 7.3], [-1.24, 4.17, 7.27], [2.27, 0.02, 7.34], [1.72, 5.35, 8.44], [5.25, 7.83, 8.68], [5.25, 0.82, 8.74], [4.04, 5.23, 8.72], [4.41, 3.0, 8.83], [-1.72, 7.27, 8.75], [6.6, 3.38, 8.97], [2.09, 3.11, 9.02], [-0.47, 5.4, 8.97], [7.48, 1.26, 9.08], [-0.73, 8.54, 10.39], [4.38, 6.63, 10.51], [2.06, 6.44, 10.46], [-0.46, 2.31, 10.65], [-1.51, 4.33, 10.73], [4.58, 0.0, 10.74], [6.59, 6.34, 10.79], [4.05, 2.21, 10.96], [1.74, 2.03, 10.96], [6.85, 0.08, 11.05], [-1.33, 7.42, 12.35], [6.58, 3.24, 12.43], [4.05, 5.59, 12.44], [-0.47, 5.26, 12.51], [1.73, 5.68, 12.59], [7.84, 1.36, 12.59], [2.06, 3.47, 12.67], [0.86, 7.84, 12.75], [0.86, 0.81, 12.76], [4.38, 3.38, 12.83], [3.92, 8.64, 14.14], [7.44, 4.46, 14.22], [-2.33, 6.71, 14.22], [3.78, 1.84, 14.38], [4.58, 6.48, 14.46], [1.53, 2.16, 14.46], [-0.73, 2.48, 14.54], [2.33, 6.25, 14.7], [1.73, 8.5, 14.71], [5.25, 4.33, 14.78], [7.84, 0.94, 16.09], [2.19, 3.52, 16.17], [-0.86, 5.12, 16.18], [0.99, 0.85, 16.25], [-1.73, 7.28, 16.33], [4.38, 2.96, 16.33], [0.47, 7.7, 16.42], [5.12, 7.38, 16.49], [5.64, 1.08, 16.5], [1.33, 5.54, 16.58], [5.38, 4.23, 17.89], [1.33, 2.3, 17.96], [8.17, 2.12, 17.97], [2.58, 6.62, 18.12], [4.58, 0.0, 18.2], [-1.53, 4.32, 18.2], [3.53, 2.02, 18.29], [-2.06, 6.52, 18.44], [4.78, 6.34, 18.45], [0.73, 4.41, 18.52], [4.78, 3.1, 19.81], [0.48, 7.56, 19.96], [1.0, 1.25, 19.93], [5.63, 0.93, 20.04], [7.83, 1.34, 20.03], [1.72, 5.68, 20.06], [5.11, 7.78, 20.19], [6.97, 3.51, 20.24], [3.9, 5.12, 20.27], [-1.73, 7.7, 20.27], [0.87, 4.31, 21.68], [4.4, 0.12, 21.73], [3.8, 2.38, 21.74], [6.82, 6.18, 21.87], [1.55, 2.16, 21.92], [4.55, 6.46, 21.97], [2.31, 6.8, 22.09], [8.46, 1.9, 22.16], [-1.33, 4.18, 22.16], [2.21, 0.02, 22.29], [1.68, 5.23, 23.59], [5.24, 7.74, 23.75], [5.19, 0.8, 23.83], [3.98, 5.18, 23.76], [4.43, 3.03, 23.79], [-1.72, 7.32, 23.7], [6.66, 3.32, 23.85], [2.09, 3.0, 23.99], [-0.54, 5.45, 23.94], [7.39, 1.14, 23.88], [1.54, 2.16, 38.07], [1.54, 5.41, 37.63], [3.06, 4.32, 34.91], [0.01, 3.24, 35.34], [1.53, 2.16, 32.18], [1.53, 5.4, 32.18], [3.07, 4.38, 29.5], [0.01, 3.24, 28.95], [1.56, 2.22, 26.09], [1.59, 5.47, 26.89], [4.6, 0.0, 38.07], [4.6, 3.25, 37.63], [6.12, 2.16, 34.91], [3.06, 1.07, 35.34], [4.59, 0.0, 32.18], [4.59, 3.24, 32.18], [6.15, 2.18, 29.52], [3.08, 1.09, 28.99], [4.59, 0.01, 26.0], [4.61, 3.18, 26.96], [-1.52, 4.32, 38.07], [-1.51, 7.57, 37.63], [0.01, 6.48, 34.91], [6.12, 5.4, 35.34], [-1.52, 4.32, 32.18], [-1.52, 7.56, 32.18], [-0.02, 6.48, 29.47], [6.11, 5.39, 28.83], [-1.52, 4.33, 25.85], [-1.56, 7.61, 26.86], [4.6, 6.49, 38.07], [7.65, 1.09, 37.63], [-3.05, 8.64, 34.91], [3.06, 7.56, 35.34], [4.59, 6.48, 32.18], [7.64, 1.08, 32.18], [6.12, 8.59, 29.51], [3.06, 7.58, 28.9], [4.55, 6.44, 25.75], [7.68, 1.09, 26.96]], "relaxed_positions_A": [[0.86, 4.26, 6.73], [4.31, 0.22, 6.92], [3.83, 2.34, 6.8], [6.65, 5.92, 6.95], [1.54, 2.23, 7.1], [4.61, 6.53, 7.13], [2.45, 6.98, 6.99], [-0.66, 1.96, 7.3], [-1.24, 4.17, 7.27], [2.27, 0.02, 7.34], [1.72, 5.35, 8.44], [5.25, 7.83, 8.68], [5.25, 0.82, 8.74], [4.04, 5.23, 8.72], [4.41, 3.0, 8.83], [-1.72, 7.27, 8.75], [6.6, 3.38, 8.97], [2.09, 3.11, 9.02], [-0.47, 5.4, 8.97], [7.48, 1.26, 9.08], [-0.73, 8.54, 10.39], [4.38, 6.63, 10.51], [2.06, 6.44, 10.46], [-0.46, 2.31, 10.65], [-1.51, 4.33, 10.73], [4.58, 0.0, 10.74], [6.59, 6.34, 10.79], [4.05, 2.21, 10.96], [1.74, 2.03, 10.96], [6.85, 0.08, 11.05], [-1.33, 7.42, 12.35], [6.58, 3.24, 12.43], [4.05, 5.59, 12.44], [-0.47, 5.26, 12.51], [1.73, 5.68, 12.59], [7.84, 1.36, 12.59], [2.06, 3.47, 12.67], [0.86, 7.84, 12.75], [0.86, 0.81, 12.76], [4.38, 3.38, 12.83], [3.92, 8.64, 14.14], [7.44, 4.46, 14.22], [-2.33, 6.71, 14.22], [3.78, 1.84, 14.38], [4.58, 6.48, 14.46], [1.53, 2.16, 14.46], [-0.73, 2.48, 14.54], [2.33, 6.25, 14.7], [1.73, 8.5, 14.71], [5.25, 4.33, 14.78], [7.84, 0.94, 16.09], [2.19, 3.52, 16.17], [-0.86, 5.12, 16.18], [0.99, 0.85, 16.25], [-1.73, 7.28, 16.33], [4.38, 2.96, 16.33], [0.47, 7.7, 16.42], [5.12, 7.38, 16.49], [5.64, 1.08, 16.5], [1.33, 5.54, 16.58], [5.38, 4.23, 17.89], [1.33, 2.3, 17.96], [8.17, 2.12, 17.97], [2.58, 6.62, 18.12], [4.58, 0.0, 18.2], [-1.53, 4.32, 18.2], [3.53, 2.02, 18.29], [-2.06, 6.52, 18.44], [4.78, 6.34, 18.45], [0.73, 4.41, 18.52], [4.78, 3.09, 19.84], [0.48, 7.57, 19.93], [1.01, 1.26, 19.91], [5.64, 0.93, 20.01], [7.84, 1.35, 20.05], [1.73, 5.69, 20.08], [5.11, 7.78, 20.15], [6.97, 3.51, 20.21], [3.9, 5.12, 20.24], [-1.73, 7.71, 20.29], [0.89, 4.3, 21.65], [4.39, 0.13, 21.75], [3.81, 2.38, 21.72], [6.82, 6.17, 21.83], [1.55, 2.16, 21.96], [4.55, 6.46, 21.97], [2.31, 6.8, 22.05], [8.46, 1.89, 22.14], [-1.33, 4.18, 22.17], [2.2, -0.0, 22.27], [1.69, 5.22, 23.6], [5.25, 7.74, 23.7], [5.18, 0.8, 23.82], [3.98, 5.18, 23.71], [4.43, 3.03, 23.81], [-1.72, 7.3, 23.7], [6.66, 3.32, 23.81], [2.08, 3.01, 23.97], [-0.54, 5.45, 23.9], [7.37, 1.13, 23.88], [1.56, 2.21, 38.07], [1.57, 5.45, 37.63], [3.09, 4.36, 34.91], [0.03, 3.28, 35.34], [1.56, 2.21, 32.18], [1.56, 5.45, 32.18], [3.07, 4.41, 29.5], [-0.01, 3.29, 28.9], [1.58, 2.29, 26.16], [1.6, 5.54, 26.88], [4.62, 0.05, 38.07], [4.62, 3.29, 37.63], [6.14, 2.2, 34.91], [3.09, 1.12, 35.34], [4.61, 0.05, 32.18], [4.61, 3.29, 32.18], [6.17, 2.21, 29.52], [3.1, 1.14, 28.97], [4.62, 0.09, 26.11], [4.63, 3.26, 26.98], [-1.49, 4.37, 38.07], [-1.49, 7.61, 37.63], [0.03, 6.52, 34.91], [6.14, 5.44, 35.34], [-1.5, 4.37, 32.18], [-1.5, 7.61, 32.18], [-0.01, 6.52, 29.46], [6.11, 5.44, 28.76], [-1.53, 4.34, 25.83], [-1.53, 7.67, 26.86], [4.62, 6.53, 38.07], [7.68, 1.13, 37.63], [-3.02, 8.69, 34.91], [3.09, 7.6, 35.34], [4.61, 6.53, 32.18], [7.67, 1.13, 32.18], [6.15, 8.64, 29.53], [3.12, 7.6, 28.85], [4.57, 6.46, 25.72], [7.72, 1.14, 26.95]], "largest_force_eV_per_A": 0.042}, "notes_on_the_results": {"warnings": ["In the joined cell, through much of the slab of PrCd, some distances between neighbours have changed by about 0.4 Å beyond any strain, so it may no longer have the structure that is named."]}, "run_times": ["structure search with the learned potential PET-MAD and D3 (140 atoms): 234 s on 16 vCPUs (Intel Xeon).", "r²SCAN+rVV10 potentials and edges of a bulk crystal in our DFT code (40 atoms): 9 s on 16 vCPUs (AMD EPYC).", "HSE06 band edges of a bulk crystal in our DFT code (40 atoms): 12 s on 60 vCPUs (AMD EPYC).", "r²SCAN+rVV10 relaxation of a slab in our DFT code, 2 runs (140 atoms): 1,489 to 2,465 s each on 16 vCPUs (Intel Xeon).", "r²SCAN+rVV10 single point of a slab in our DFT code, 5 runs (40 to 140 atoms): 27 to 780 s each on 16 vCPUs (AMD EPYC, Intel Xeon).", "r²SCAN+rVV10 relaxation of a slab in our DFT code, 3 runs (40 to 100 atoms): 37 to 65 s each on 16 vCPUs (Intel Xeon)."]}